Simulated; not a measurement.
{"formula": "La2YCuS5", "space_group": "Pnma", "property": "orbital make-up of the electronic states", "method": {"name": "r²SCAN, with Löwdin's projections of the states", "program": "our DFT code", "known_error": "In our tests on 61 crystals, our DFT code and VASP agreed within 0.05 eV on a centre and 1 point on a share nine times in ten, but another choice of orbitals often changes a share by 10 to 60% of itself, and typically moves a centre by 0.1 eV, or by 0.3 for an early metal's d and 0.7 for a metal's p."}, "notes": ["Our DFT code projects the states on free atoms' orbitals, made orthogonal by Löwdin's method, and our own script averages over energy, so counts and shares are approximate.", "A shell's centre is the mean energy of the middle 80% of its filled states, over all its element's atoms, and its marks are the means around their 10% and 90% points. Its count includes its share of the bonds, so a formally empty shell has one too.", "The shares of the highest filled and the lowest empty state are means over any states that are degenerate with them. Those within 0.3 eV can differ, since a flatter band nearby can outweigh that state.", "The rest of the states lies in shells that aren't named, such as most elements' outer s, or in no orbital, as between the atoms. Most metals' empty p shells aren't projected on, so their neighbours' counts and shares take in part of that weight.", "The d shells of La and Y are wide enough to take in part of the neighbours' states, so their weight in the filled states can be too high.", "The f shell of La is empty in the free atom, so its count is mixed in from other states, and its weight in the filled states depends much on the projection.", "r²SCAN puts the empty f levels of La too low, so their share of the lowest empty states can be too high.", "The remaining notes are on the crystal's structure and ground state.", "r²SCAN puts Cu's and Ag's filled d levels too high, so such a compound's gap is typically 0.6 to 1.1 eV too narrow, and can close."], "structure": {"cell": {"a": 11.828, "b": 3.983, "c": 17.043}, "sites": [["La", "4c", 0.0253, 0.25, 0.1758], ["La", "4c", 0.3691, 0.25, 0.0997], ["Y", "4c", 0.3021, 0.25, 0.8648], ["Cu", "4c", 0.413, 0.25, 0.4993], ["S", "4c", 0.0111, 0.25, 0.6986], ["S", "4c", 0.0929, 0.25, 0.9278], ["S", "4c", 0.1139, 0.25, 0.4653], ["S", "4c", 0.2638, 0.25, 0.2705], ["S", "4c", 0.313, 0.25, 0.6128]], "relaxed_in": "r²SCAN", "starting_structure": "a guess, made by putting other elements into another crystal's structure, and relaxing or resizing it with learned potentials"}, "values": {"filled_shells": {"La 5d": {"electrons_per_atom": 1.7, "centre_eV": null, "lower_mark_eV": null, "upper_mark_eV": -1.4}, "La 4f": {"electrons_per_atom": 0.2, "centre_eV": -2.06, "lower_mark_eV": -3.7, "upper_mark_eV": -0.6}, "Y 4d": {"electrons_per_atom": 1.8, "centre_eV": null, "lower_mark_eV": null, "upper_mark_eV": -1.6}, "Cu 3d": {"electrons_per_atom": 9.7, "centre_eV": -1.78, "lower_mark_eV": -3.7, "upper_mark_eV": -0.6}, "S 3p": {"electrons_per_atom": 4.8, "centre_eV": -2.81, "lower_mark_eV": -4.5, "upper_mark_eV": -1.1}}, "shares_within_0.3_eV_of_the_valence_band_top_percent": {"Cu 3d": 48, "S 3p": 42, "La 5d": 3, "Y 4d": 2, "La 4f": 2, "the rest": 4}, "shares_within_0.3_eV_of_the_conduction_band_bottom_percent": {"La 5d": 51, "Y 4d": 20, "S 3p": 11, "La 4f": 9, "Cu 3d": 3, "the rest": 7}, "shares_of_the_highest_filled_state_percent": {"S 3p": 50, "Cu 3d": 40, "La 5d": 3, "Y 4d": 1, "La 4f": 1, "the rest": 5}, "shares_of_the_lowest_empty_state_percent": {"La 5d": 49, "Y 4d": 21, "S 3p": 12, "La 4f": 6, "Cu 3d": 6, "the rest": 7}}, "ground_state": {"method": "r²SCAN", "program": "our DFT code", "energy_above_hull_meV_per_atom": 0, "magnetic_order": "none"}, "notes_on_the_results": {"notes": ["Part of La 5d lies far down, among the s bands, which pull its lower mark down to −12.0 eV, and can pull its centre too, which comes out at −3.95 eV, so neither is given as a value.", "Part of Y 4d lies far down, among the s bands, which pull its lower mark down to −12.2 eV, and can pull its centre too, which comes out at −3.91 eV, so neither is given as a value.", "Energies are from the valence-band top, and states are counted down to −12 eV, or −17 for La 5d, Y 4d and S 3p. A shell may have gaps between its marks, so its centre is a mean and needn't be a level. Weight in a distant band can pull a mark far out, and the centre too."]}, "run_times": {"this_property": ["Our DFT code, r²SCAN single point with density of states (36 atoms, 72 k-points, 280-point k-mesh for the density of states): 2.6 min on 16 vCPUs (AMD EPYC)."]}}